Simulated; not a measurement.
{"formula": "CoTaS4", "space_group": "Pmn2_1", "property": "Bader charges", "method": {"name": "r²SCAN+rVV10, with Bader's analysis of the density", "program": "our DFT code", "known_error": "In our tests on over 100 crystals, our DFT code's and VASP's mean charges of an element differed by 0.01 e in the median, and by about 0.3 e at most, in perchlorates, where our DFT code's match a calculation with all the electrons."}, "notes": ["Sites are numbered by element in the order of the structure's list, and are given only where an element's atoms differ by 0.05 e or more.", "A Bader charge is not an oxidation state: in a salt it's usually smaller, and in an alloy it also counts how the atoms share the space.", "Our own script averages the atoms' charges, and gives any maximum of the density on a bond between two like atoms of a non-metal or metalloid to those atoms.", "The values leave out spin–orbit coupling."], "caution": "The crystal's structure or ground state is in some doubt; see the notes after the results.", "values": {"mean_charges_e": {"Co": 0.7, "Ta": 2.12, "S": -0.7}, "charges_of_unlike_sites_e": {"S1": -0.37, "S2": -0.82, "S3": -0.96, "S4": -0.82, "S5": -0.96, "S6": -0.67, "S7": -0.37, "S8": -0.67}, "mean_basin_volumes_Å3": {"Co": 9.1, "Ta": 11.6, "S": 22.4}}, "structure": {"cell": {"a": 3.354, "b": 11.272, "c": 11.67}, "sites": [["Co", "2a", 0, 0.03, 0], ["Co", "2a", 0, 0.2285, 0.494], ["Ta", "2a", 0, 0.5557, 0.9906], ["Ta", "2a", 0, 0.7549, 0.503], ["S", "2a", 0, 0.0558, 0.4016], ["S", "2a", 0, 0.181, 0.8676], ["S", "2a", 0, 0.3563, 0.1136], ["S", "2a", 0, 0.3797, 0.6258], ["S", "2a", 0, 0.555, 0.3807], ["S", "2a", 0, 0.7139, 0.8671], ["S", "2a", 0, 0.8574, 0.0923], ["S", "2a", 0, 0.9127, 0.6273]], "relaxed_in": "r²SCAN+rVV10", "starting_structure": "a guess, made by putting other elements into another crystal's structure, and relaxing or resizing it with learned potentials"}, "ground_state": {"method": "r²SCAN+rVV10", "program": "our DFT code", "energy_above_hull_meV_per_atom": 0, "magnetic_order": "none"}, "notes_on_the_results": {"notes": ["The remaining notes are on the crystal's structure and ground state.", "In r²SCAN+rVV10, a gap as narrow as this crystal's is often half the real one, or less."]}, "run_times": {"this_property": ["Our DFT code, r²SCAN+rVV10 single point with Bader charges (24 atoms, 108 k-points): 34 s on 16 vCPUs (AMD EPYC)."]}}